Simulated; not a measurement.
{"series": "The slip by 1/3[-1 2 -1 0] on (1 0 -1 0) in hcp Os, by biaxial strain", "what_changes": "the biaxial strain", "about": "These values are gathered from the members' own records, and the series may have further members that aren't given here. A pair of members is compared in the methods that have both. The methods disagree on it if two put it in opposite orders, each by more than any stated margin, and it's otherwise too close to tell if one is within that margin. Signs are counted likewise. A percentage is null where the mean size is within the margin. Agreement between methods doesn't show that they're right.", "quantities": [{"quantity": "the highest energy on the straight path, in mJ/m²", "methods_and_checks": [{"for": ["−2% of biaxial strain", "+2% of biaxial strain"], "about": "r²SCAN relaxed a member in the DFT code, with plane waves and PAW, and any other functional is a single point on that structure, scaled to its own volume but for HSE06 and TASK. The strain lies in the fault's plane, and the crystal is free along the normal. The energy of slip hasn't been checked against measurements. The effect of strain or of carriers hasn't been checked against measurements."}, {"for": ["none"], "about": "r²SCAN relaxed a member in the DFT code, with plane waves and PAW, and any other functional is a single point on that structure, scaled to its own volume but for HSE06 and TASK. The energy of slip hasn't been checked against measurements."}], "members": [{"member": "−2% of biaxial strain", "r2SCAN": 1373.0, "PBEsol": 1382.0, "RPBE": 1249.0, "LDA": 1409.0}, {"member": "none", "note": "The free path has a cusp or a jump between two of its points, so its true top may lie between them.", "r2SCAN": 1580.0, "PBEsol": 1599.0, "RPBE": 1437.0, "LDA": 1632.0}, {"member": "+2% of biaxial strain", "note": "The free path has a cusp or a jump between two of its points, so its true top may lie between them.", "r2SCAN": 1708.0, "PBEsol": 1740.0, "RPBE": 1555.0, "LDA": 1777.0}], "agreement": {"margin": 5.0, "all methods": {"on_each_member's_sign": {"agree": 3, "disagree": 0}, "on_each_pair's_order": {"agree": 3, "disagree": 0}}, "PBEsol against r2SCAN": {"on_each_member's_sign": {"agree": 3, "disagree": 0}, "on_each_pair's_order": {"agree": 3, "disagree": 0}, "mean_difference": 20.0, "mean_absolute_difference_as_percent_of_the_mean_size": 1.3, "mean_absolute_difference_in_changes_between_members_as_percent_of_their_mean_size": 6.9}, "RPBE against r2SCAN": {"on_each_member's_sign": {"agree": 3, "disagree": 0}, "on_each_pair's_order": {"agree": 3, "disagree": 0}, "mean_difference": -140.0, "mean_absolute_difference_as_percent_of_the_mean_size": 9.0, "mean_absolute_difference_in_changes_between_members_as_percent_of_their_mean_size": 8.7}, "LDA against r2SCAN": {"on_each_member's_sign": {"agree": 3, "disagree": 0}, "on_each_pair's_order": {"agree": 3, "disagree": 0}, "mean_difference": 52.3, "mean_absolute_difference_as_percent_of_the_mean_size": 3.4, "mean_absolute_difference_in_changes_between_members_as_percent_of_their_mean_size": 9.9}}}, {"quantity": "the highest energy on the path that relaxes sideways, in mJ/m²", "methods_and_checks": [{"for": ["−2% of biaxial strain", "+2% of biaxial strain"], "about": "r²SCAN relaxed a member in the DFT code, with plane waves and PAW, and any other functional is a single point on that structure, scaled to its own volume but for HSE06 and TASK. The strain lies in the fault's plane, and the crystal is free along the normal. The energy of slip hasn't been checked against measurements. The effect of strain or of carriers hasn't been checked against measurements."}, {"for": ["none"], "about": "r²SCAN relaxed a member in the DFT code, with plane waves and PAW, and any other functional is a single point on that structure, scaled to its own volume but for HSE06 and TASK. The energy of slip hasn't been checked against measurements."}], "members": [{"member": "−2% of biaxial strain", "r2SCAN": 1358.0, "PBEsol": 1366.0, "RPBE": 1234.0, "LDA": 1392.0}, {"member": "none", "note": "The free path has a cusp or a jump between two of its points, so its true top may lie between them.", "r2SCAN": 1512.0, "PBEsol": 1527.0, "RPBE": 1374.0, "LDA": 1558.0}, {"member": "+2% of biaxial strain", "note": "The free path has a cusp or a jump between two of its points, so its true top may lie between them.", "r2SCAN": 1575.0, "PBEsol": 1600.0, "RPBE": 1431.0, "LDA": 1632.0}], "agreement": {"margin": 5.0, "all methods": {"on_each_member's_sign": {"agree": 3, "disagree": 0}, "on_each_pair's_order": {"agree": 3, "disagree": 0}}, "PBEsol against r2SCAN": {"on_each_member's_sign": {"agree": 3, "disagree": 0}, "on_each_pair's_order": {"agree": 3, "disagree": 0}, "mean_difference": 16.0, "mean_absolute_difference_as_percent_of_the_mean_size": 1.1, "mean_absolute_difference_in_changes_between_members_as_percent_of_their_mean_size": 7.8}, "RPBE against r2SCAN": {"on_each_member's_sign": {"agree": 3, "disagree": 0}, "on_each_pair's_order": {"agree": 3, "disagree": 0}, "mean_difference": -135.0, "mean_absolute_difference_as_percent_of_the_mean_size": 9.1, "mean_absolute_difference_in_changes_between_members_as_percent_of_their_mean_size": 9.2}, "LDA against r2SCAN": {"on_each_member's_sign": {"agree": 3, "disagree": 0}, "on_each_pair's_order": {"agree": 3, "disagree": 0}, "mean_difference": 45.7, "mean_absolute_difference_as_percent_of_the_mean_size": 3.1, "mean_absolute_difference_in_changes_between_members_as_percent_of_their_mean_size": 10.6}}}]}